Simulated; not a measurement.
{"formula": "Ca2GaBr", "space_group": "P2_1/m", "property": "band gap", "method": {"name": "HSE06, without phonons or spin–orbit coupling, but for the values that name the coupling", "program": "dft", "known_error": "In our tests on 27 semiconductors to which it gave under 1 eV, HSE06 missed the measured gap by 0.2 eV on average."}, "notes": ["HSE06's band edges were sought on its k-mesh, at points where the ground state's bands lie at or near their edges, and where its own levels pointed to a narrower gap. So a place that symmetry doesn't fix is usually taken from those bands, and is only rough.", "The change that spin–orbit coupling makes to the gap is from HSE06 made self-consistent with it.", "Coordinates of k are in the reciprocal axes of the conventional cell."], "caution": "The crystal's structure or ground state is in some doubt; see the notes after the results.", "values": {"band_gap_eV": 0.17, "gap_type": "indirect", "valence_top_at": "zone-boundary point k = (0.5, 0, 0)", "conduction_bottom_at": "near k = (0.01, 0.41, 0.08)", "least_direct_gap_eV": 0.41, "least_direct_gap_at": "near k = (0.31, 0, −0.01)", "band_gap_with_spin_orbit_eV": 0.16, "valence_top_with_spin_orbit_at": "near k = (0.5, 0.08, 0)", "conduction_bottom_with_spin_orbit_at": "near k = (0, 0.4, 0)", "least_direct_gap_with_spin_orbit_eV": 0.41}, "structure": {"cell": {"a": 5.963, "b": 4.219, "c": 8.726, "beta": 101.65}, "sites": [["Ca", "2e", 0.17, 0.25, 0.1467], ["Ca", "2e", 0.3128, 0.25, 0.7032], ["Ga", "2e", 0.6332, 0.25, 0.0487], ["Br", "2e", 0.7766, 0.25, 0.5842]], "relaxed_in": "r²SCAN+rVV10", "starting_structure": "a guess, made by putting other elements into another crystal's structure, and relaxing or resizing it with learned potentials"}, "ground_state": {"method": "r²SCAN+rVV10", "program": "dft", "energy_above_hull_meV_per_atom": 0, "band_gap_eV": 0.0, "magnetic_order": "none"}, "notes_on_the_results": {"notes": ["The remaining notes are on the crystal's structure and ground state.", "The ground state's bands, in r²SCAN+rVV10, touch or overlap only slightly, and that functional can close a real gap."]}, "run_times": {"this_property": ["HSE06 single point with band energies, 12 runs (8 atoms): from 11 s (50 k-points, bands at 9 k-points) to 46 s (72 k-points, bands at 10 k-points) on 16 vCPUs, summing to 3.9 min.", "r²SCAN+SOC single point with band energies (8 atoms, 120 k-points, with a search for the band edges over many further k-points): 9 s on 16 vCPUs (AMD EPYC).", "HSE06+SOC single point with band energies, 4 runs (8 atoms, 50 k-points): from 90 s (bands at 9 k-points) to 2.3 min (bands at 1 k-point) on 16 vCPUs, summing to 7.6 min.", "r²SCAN single point, 2 runs (8 atoms): 8 s (48 k-points) and 24 s (200 k-points) on 4 vCPUs (Intel Xeon).", "r²SCAN single point (8 atoms, 420 k-points): 9 s on 16 vCPUs (AMD EPYC).", "r²SCAN single point with band energies (8 atoms, 210 k-points, bands at 308 k-points): 10 s on 16 vCPUs (AMD EPYC).", "r²SCAN single point with band energies (8 atoms, 210 k-points, bands at 39 k-points): 33 s on 4 vCPUs (Intel Xeon).", "Together these used 3.3 vCPU-hours."]}}